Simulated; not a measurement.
{"series": "Ordered monolayers: R–NH₂ → RNH₂*; bare wurtzite ZnO(10-10); 4.47 molecules per nm²", "what_changes": "the tail", "about": "These values are gathered from the members' own records, and the series may have further members that aren't given here. A pair of members is compared in the methods that have both. The methods disagree on it if two put it in opposite orders, each by more than any stated margin, and it's otherwise too close to tell if one is within that margin. Signs are counted likewise. A percentage is null where the mean size is within the margin. Agreement between methods doesn't show that they're right.", "quantities": [{"quantity": "the energy of the equation, per molecule, in eV", "methods_and_checks": ["Plane-wave PAW DFT in VASP 6.6.1, at 0 K with no vibrations. rev-vdW-DF2 relaxed the structures, and r²SCAN+rVV10, optB88-vdW and BEEF-vdW are single points on those. These calculations missed our marks against measured monolayers, as their changes of work function are off by 69 to 87%, mostly too negative, and their energies are unchecked. A second, harder search of 55 random layers found a packing over 0.1 eV lower for 3 of them, by up to 0.3 eV (16%). It moved their changes of work function, which depend strongly on the packing, by about 0.14 eV (12%) on average, and by up to 1.6 eV."], "members": [{"member": "R = butyl", "rev-vdW-DF2": -1.53, "r²SCAN+rVV10": -1.66, "optB88-vdW": -1.73, "BEEF-vdW": -1.17}, {"member": "R = octyl", "rev-vdW-DF2": -1.87, "r²SCAN+rVV10": -2.0, "optB88-vdW": -2.21, "BEEF-vdW": -1.43}, {"member": "R = dodecyl", "rev-vdW-DF2": -2.18, "r²SCAN+rVV10": -2.31, "optB88-vdW": -2.65, "BEEF-vdW": -1.69}, {"member": "R = octadecyl", "rev-vdW-DF2": -2.73, "r²SCAN+rVV10": -2.89, "optB88-vdW": -3.43, "BEEF-vdW": -2.08}], "agreement": {"margin": 0.1, "all methods": {"on_each_member's_sign": {"agree": 4, "disagree": 0}, "on_each_pair's_order": {"agree": 6, "disagree": 0}}, "r²SCAN+rVV10 against rev-vdW-DF2": {"on_each_member's_sign": {"agree": 4, "disagree": 0}, "on_each_pair's_order": {"agree": 6, "disagree": 0}, "mean_difference": -0.137, "mean_absolute_difference_as_percent_of_the_mean_size": 6.6, "mean_absolute_difference_in_changes_between_members_as_percent_of_their_mean_size": 2.3}, "optB88-vdW against rev-vdW-DF2": {"on_each_member's_sign": {"agree": 4, "disagree": 0}, "on_each_pair's_order": {"agree": 6, "disagree": 0}, "mean_difference": -0.427, "mean_absolute_difference_as_percent_of_the_mean_size": 20.6, "mean_absolute_difference_in_changes_between_members_as_percent_of_their_mean_size": 41.7}, "BEEF-vdW against rev-vdW-DF2": {"on_each_member's_sign": {"agree": 4, "disagree": 0}, "on_each_pair's_order": {"agree": 6, "disagree": 0}, "mean_difference": 0.485, "mean_absolute_difference_as_percent_of_the_mean_size": 23.3, "mean_absolute_difference_in_changes_between_members_as_percent_of_their_mean_size": 23.5}}}, {"quantity": "the change of work function, in eV", "methods_and_checks": ["Plane-wave PAW DFT in VASP 6.6.1, at 0 K with no vibrations. rev-vdW-DF2 relaxed the structures, and r²SCAN+rVV10, optB88-vdW and BEEF-vdW are single points on those. These calculations missed our marks against measured monolayers, as their changes of work function are off by 69 to 87%, mostly too negative, and their energies are unchecked. A second, harder search of 55 random layers found a packing over 0.1 eV lower for 3 of them, by up to 0.3 eV (16%). It moved their changes of work function, which depend strongly on the packing, by about 0.14 eV (12%) on average, and by up to 1.6 eV."], "members": [{"member": "R = butyl", "rev-vdW-DF2": -2.6, "r²SCAN+rVV10": -2.59, "optB88-vdW": -2.6, "BEEF-vdW": -2.57}, {"member": "R = octyl", "rev-vdW-DF2": -2.6, "r²SCAN+rVV10": -2.59, "optB88-vdW": -2.61, "BEEF-vdW": -2.57}, {"member": "R = dodecyl", "rev-vdW-DF2": -2.62, "r²SCAN+rVV10": -2.62, "optB88-vdW": -2.63, "BEEF-vdW": -2.58}, {"member": "R = octadecyl", "rev-vdW-DF2": -2.58, "r²SCAN+rVV10": -2.57, "optB88-vdW": -2.6, "BEEF-vdW": -2.55}], "agreement": {"margin": 0.3, "all methods": {"on_each_member's_sign": {"agree": 4, "disagree": 0}, "on_each_pair's_order": {"agree": 0, "disagree": 0, "too_close_to_tell": 6}}, "r²SCAN+rVV10 against rev-vdW-DF2": {"on_each_member's_sign": {"agree": 4, "disagree": 0}, "on_each_pair's_order": {"agree": 0, "disagree": 0, "too_close_to_tell": 6}, "mean_difference": 0.0075, "mean_absolute_difference_as_percent_of_the_mean_size": 0.3, "mean_absolute_difference_in_changes_between_members_as_percent_of_their_mean_size": null}, "optB88-vdW against rev-vdW-DF2": {"on_each_member's_sign": {"agree": 4, "disagree": 0}, "on_each_pair's_order": {"agree": 0, "disagree": 0, "too_close_to_tell": 6}, "mean_difference": -0.01, "mean_absolute_difference_as_percent_of_the_mean_size": 0.4, "mean_absolute_difference_in_changes_between_members_as_percent_of_their_mean_size": null}, "BEEF-vdW against rev-vdW-DF2": {"on_each_member's_sign": {"agree": 4, "disagree": 0}, "on_each_pair's_order": {"agree": 0, "disagree": 0, "too_close_to_tell": 6}, "mean_difference": 0.0325, "mean_absolute_difference_as_percent_of_the_mean_size": 1.3, "mean_absolute_difference_in_changes_between_members_as_percent_of_their_mean_size": null}}}]}